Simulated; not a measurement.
{"formula": "TiNb5Rh6", "space_group": "Immm", "property": "plasma frequency and Fermi velocity", "method": {"name": "r²SCAN", "program": "The DFT code and BoltzTraP2 26.3.1", "known_error": "In our tests on 28 metals, its plasma frequencies missed the measured ones by 13% in the median and were mostly too high, most of all in the magnets Fe and FeSn, at 1.7 and 2.6 times the measured."}, "notes": ["BoltzTraP2 interpolated the bands from 9837 irreducible k-points. The sums over the Fermi surface are at 300 K, without spin–orbit coupling. The plasma frequency is Drude's, unscreened. All electrons are taken to have one mean free path λ, which isn't calculated. Correlations that make electrons heavier are left out."], "values": {"plasma_frequency_eV": 3.07, "rms_fermi_velocity_1e5_m_per_s": 2.97, "resistivity_times_mean_free_path_1e-16_ohm_m2": 17.7, "lowest_plasma_frequency_eV": 2.45, "highest_plasma_frequency_eV": 3.86, "resistivity_times_mean_free_path_along_best_axis_1e-16_ohm_m2": 11.1, "resistivity_times_mean_free_path_along_worst_axis_1e-16_ohm_m2": 28.5}, "structure": {"cell": {"a": 4.233, "b": 7.212, "c": 12.235}, "sites": [["Ti", "2a", 0, 0, 0], ["Nb", "2d", 0.5, 0, 0.5], ["Nb", "4i", 0, 0, 0.357], ["Nb", "4j", 0.5, 0, 0.1939], ["Rh", "4h", 0, 0.2928, 0.5], ["Rh", "8l", 0, 0.2239, 0.1654]], "relaxed_in": "r²SCAN", "starting_structure": "a guess, made by putting other elements into another crystal's structure, and relaxing or resizing it with learned potentials"}, "ground_state": {"method": "r²SCAN", "program": "dft", "energy_above_hull_meV_per_atom": 0, "magnetic_order": "none"}, "notes_on_the_results": {"notes": ["The plasma frequency is 3.86 eV along a, 2.72 along c and 2.45 along b, with a root mean square of 3.07. On their own k-mesh, these sums have 0.64 states per eV and atom at the Fermi level.", "The resistivity times λ is 11.1 × 10⁻¹⁶ Ω m² along a, 22.7 along c and 28.5 along b, with a harmonic mean of 17.7."]}, "run_times": {"this_property": ["r²SCAN single point with band energies, 25 runs (12 atoms, 240 k-points): from 9 s (bands at 77 k-points) to 36 s (bands at 895 k-points) on 16 vCPUs (AMD EPYC), summing to 11 min.", "BoltzTraP2, band interpolation and Boltzmann transport, 4 runs (12 atoms): from 3 s (7 bands, 77 irreducible k-points) to 9 s (9 bands, 1,272 irreducible k-points) on 4 vCPUs (Intel Xeon), summing to 21 s.", "BoltzTraP2, band interpolation and Boltzmann transport, 2 runs (12 atoms, 9 bands): 32 s (3,449 irreducible k-points) and 4.7 min (9,837 irreducible k-points) on 32 vCPUs.", "Together these used 5.6 vCPU-hours."]}}